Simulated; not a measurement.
{"series": "The (100) films of Cu (fcc), with H on the upper face", "what_changes": "the thickness", "about": "These values are gathered from the members' own records, and the series may have further members that aren't given here. A pair of members is compared in the methods that have both. The methods disagree on it if two put it in opposite orders, each by more than any stated margin, and it's otherwise too close to tell if one is within that margin. Signs are counted likewise. A percentage is null where the mean size is within the margin. Agreement between methods doesn't show that they're right.", "quantities": [{"quantity": "the ballistic conductance per area along [011], in 1/(fΩ m²)", "methods_and_checks": ["Plane-wave DFT in VASP, for perfect, free-standing cuts through the crystal, relaxed in r²SCAN, and scaled to each other method's lattice. The cover has one atom in every 2 repeats of the bare film, or 7.8 per nm². It's perfectly ordered, so it changes the bands but scatters nothing. Its atoms lie 3.6 Å apart, in rows that are 3.6 Å apart and run at 45° to [011] and 0° to [001]. Sizes are nominal. The ballistic conductance counts the open channels at 300 K, and isn't a resistivity. It hasn't been checked against measurements."], "members": [{"member": "0.72 nm, of Cu8H", "r²SCAN": 0.655, "PBEsol": 0.681, "RPBE": 0.595}, {"member": "1.07 nm, of Cu12H", "r²SCAN": 0.711, "PBEsol": 0.742, "RPBE": 0.677}], "agreement": {"margin": 0.04, "all methods": {"on_each_member's_sign": {"agree": 2, "disagree": 0}, "on_each_pair's_order": {"agree": 1, "disagree": 0}}, "PBEsol against r²SCAN": {"on_each_member's_sign": {"agree": 2, "disagree": 0}, "on_each_pair's_order": {"agree": 1, "disagree": 0}, "mean_difference": 0.0285, "mean_absolute_difference_as_percent_of_the_mean_size": 4.2, "mean_absolute_difference_in_changes_between_members_as_percent_of_their_mean_size": 8.9}, "RPBE against r²SCAN": {"on_each_member's_sign": {"agree": 2, "disagree": 0}, "on_each_pair's_order": {"agree": 1, "disagree": 0}, "mean_difference": -0.047, "mean_absolute_difference_as_percent_of_the_mean_size": 6.9, "mean_absolute_difference_in_changes_between_members_as_percent_of_their_mean_size": 46.4}}}, {"quantity": "the ballistic conductance per area along [001], in 1/(fΩ m²)", "methods_and_checks": ["Plane-wave DFT in VASP, for perfect, free-standing cuts through the crystal, relaxed in r²SCAN, and scaled to each other method's lattice. The cover has one atom in every 2 repeats of the bare film, or 7.8 per nm². It's perfectly ordered, so it changes the bands but scatters nothing. Its atoms lie 3.6 Å apart, in rows that are 3.6 Å apart and run at 45° to [011] and 0° to [001]. Sizes are nominal. The ballistic conductance counts the open channels at 300 K, and isn't a resistivity. It hasn't been checked against measurements."], "members": [{"member": "0.72 nm, of Cu8H", "r²SCAN": 0.633, "PBEsol": 0.654, "RPBE": 0.571}, {"member": "1.07 nm, of Cu12H", "r²SCAN": 0.68, "PBEsol": 0.708, "RPBE": 0.648}], "agreement": {"margin": 0.03, "all methods": {"on_each_member's_sign": {"agree": 2, "disagree": 0}, "on_each_pair's_order": {"agree": 1, "disagree": 0}}, "PBEsol against r²SCAN": {"on_each_member's_sign": {"agree": 2, "disagree": 0}, "on_each_pair's_order": {"agree": 1, "disagree": 0}, "mean_difference": 0.0245, "mean_absolute_difference_as_percent_of_the_mean_size": 3.7, "mean_absolute_difference_in_changes_between_members_as_percent_of_their_mean_size": 14.9}, "RPBE against r²SCAN": {"on_each_member's_sign": {"agree": 2, "disagree": 0}, "on_each_pair's_order": {"agree": 1, "disagree": 0}, "mean_difference": -0.047, "mean_absolute_difference_as_percent_of_the_mean_size": 7.2, "mean_absolute_difference_in_changes_between_members_as_percent_of_their_mean_size": 63.8}}}, {"quantity": "the adsorption energy over half a molecule, in eV", "methods_and_checks": ["Plane-wave DFT in VASP, for perfect, free-standing cuts through the crystal, relaxed in r²SCAN, and scaled to each other method's lattice. The cover has one atom in every 2 repeats of the bare film, or 7.8 per nm². It's perfectly ordered, so it changes the bands but scatters nothing. Its atoms lie 3.6 Å apart, in rows that are 3.6 Å apart and run at 45° to [011] and 0° to [001]. Sizes are nominal. The ballistic conductance counts the open channels at 300 K, and isn't a resistivity. It hasn't been checked against measurements."], "members": [{"member": "0.72 nm, of Cu8H", "r²SCAN": -0.21, "PBEsol": -0.34, "RPBE": 0.06}, {"member": "1.07 nm, of Cu12H", "r²SCAN": -0.19, "PBEsol": -0.32, "RPBE": 0.07}], "agreement": {"margin": 0.03, "all methods": {"on_each_member's_sign": {"agree": 0, "disagree": 2}, "on_each_pair's_order": {"agree": 0, "disagree": 0, "too_close_to_tell": 1}}, "PBEsol against r²SCAN": {"on_each_member's_sign": {"agree": 2, "disagree": 0}, "on_each_pair's_order": {"agree": 0, "disagree": 0, "too_close_to_tell": 1}, "mean_difference": -0.13, "mean_absolute_difference_as_percent_of_the_mean_size": 65.0, "mean_absolute_difference_in_changes_between_members_as_percent_of_their_mean_size": null}, "RPBE against r²SCAN": {"on_each_member's_sign": {"agree": 0, "disagree": 2}, "on_each_pair's_order": {"agree": 0, "disagree": 0, "too_close_to_tell": 1}, "mean_difference": 0.265, "mean_absolute_difference_as_percent_of_the_mean_size": 132.5, "mean_absolute_difference_in_changes_between_members_as_percent_of_their_mean_size": null}}}]}